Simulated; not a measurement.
{"formula": "Y3Ge", "space_group": "P4_2/n", "property": "magnetic ground state among collinear orders", "method": {"name": "r²SCAN", "program": "dft", "known_error": "On metals with no moment on V to Ni or in an f shell in our tests, it told rightly whether a magnet has a net moment or is an antiferromagnet in 4 of 7, gave moments to 7 of 18 that have no magnetic order, and made weak magnets' moments several times too large. Its competing phases and elements may have used any of our builds. Put on one zero, their energies agreed within 0.13 meV per atom in nine of ten, but about one magnetic run in fifty ended in another state."}, "notes": ["The moments are spins alone, and a site's is that within a sphere whose radius is about 0.4 of its atom's shortest bond.", "A label such as Y1 counts that element's sites, in the structure's order.", "r²SCAN can give a metal moments that are too large, or that the real one lacks, and can choose the wrong order."], "caution": "Some of these results are doubtful; see the notes after them.", "structure": {"origin_choice": 2, "cell": {"a": 12.037, "c": 6.126}, "sites": [["Y", "8g", 0.0349, 0.5778, 0.2288], ["Y", "8g", 0.1126, 0.2155, 0.0226], ["Y", "8g", 0.1351, 0.6654, 0.7163], ["Ge", "8g", 0.0481, 0.2053, 0.5354]], "relaxed_in": "r²SCAN", "starting_structure": "a guess, made by putting other elements into another crystal's structure, and relaxing or resizing it with learned potentials"}, "values": {"magnetic_order": "antiferromagnetic", "kind_of_order_is_decided_in_this_method": true, "net_moment_μB_per_formula_unit": 0.0, "site_moments_μB": {"Y1": [0.1, -0.1], "Y2": [0.13, -0.13], "Y3": [0.21, -0.21], "Ge": [0.03, -0.03]}, "list_of_orders": [{"order": "the ground state's order (spins opposed in all of the Y3–Y3 pairs at 3.44 Å and half at 3.91 Å)", "energy_meV_per_magnetic_atom": -7.9}, {"order": "spins opposed in all of the Y1–Y1 pairs at 3.96 Å", "energy_meV_per_magnetic_atom": -0.5}, {"order": "parallel spins (0.3 μB on Y)", "energy_meV_per_magnetic_atom": 0}]}, "ground_state": {"method": "r²SCAN", "program": "dft", "energy_above_hull_meV_per_atom": 46}, "notes_on_the_results": {"notes": ["By their coarse meshes of k-points, the list's energies can be several meV off.", "Spins are parallel out to 3.41 Å, and opposed in all of the Y3–Y3 pairs at 3.43 Å and in none of the Y2–Y3 pairs at 3.68 Å.", "This is the lowest state found from 71 collinear starts. The list's distances and energies, per magnetic atom, are from rougher runs with fewer k-points, on the structure relaxed from parallel spins. With the two compared states relaxed and with the full k-points, this state lies 11.3 meV per magnetic atom below parallel spins. The list leaves out further states, from +0.4 up. The atoms that count as magnetic here are 2/3 of the Y."]}}